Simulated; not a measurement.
{"title": "Diffusion of Ir through NiSi, as an interstitial", "series": ["Guests in NiSi, between the sites", "Ir in silicides, between the sites"], "method": "Plane-wave PAW DFT in our DFT code, in a neutral periodic cell of the ideal crystal, of fixed size, at 0 K, with no zero-point energy or spin–orbit coupling. The learned potential PET-MAD-S 1.6 proposed starting structures, and gives none of the values. r²SCAN relaxed them with quicker settings: a 2×2×2 k-mesh, a smearing of 0.2 eV, coarser grids, larger cores for a host's late metals, and plane waves that fade out around 390 eV. r²SCAN's energies are single points at those structures, on a 6×6×6 mesh (interpolated from a coarser one) with that cutoff at 570 eV and a search for lower electronic and magnetic states, and are extrapolated from a smearing of 0.1 eV to none. PBEsol, RPBE and optB86b-vdW gave single points on the coarse mesh, with spin only where r²SCAN has moments and with those structures stretched to each one's own lattice, and take r²SCAN's correction for the mesh.", "search": "The potential found 27 forms and tried 114 paths between them. r²SCAN then made 23 relaxations, screened the saddles that could matter by single points, and made 17 climbing-image elastic bands, from bent starts. No saddle's vibrations were calculated. The search lets the guest push out a host atom that stays near, but adds no other defect to the ideal crystal. This is diffusion through the perfect lattice, while in a real film grain boundaries are often much faster.", "definitions": "The migration barrier is the highest saddle of the lowest path found on which the guest can travel without end, over the defect's lowest form. The highest saddle over the guest's own element is the solution energy plus the barrier. The guest comes from face-centred cubic Ir. A relaxation volume is by how much the defect would swell the crystal at a fixed shape (which the bulk modulus also assumes), and directions are on the conventional cell's three axes.", "known_errors": "Interstitials' barriers in compounds haven't been checked against measurements. In tests, a final mesh 1.6 times as dense moved 9 barriers by 0.01 eV on average (0.4% of their size, and 0.03 eV at most), and 21 vacancies' formation energies by 0.03 eV on average (1.4% of their size, and 0.13 eV at most). Cells of twice the size moved 14 barriers by 0.09 eV on average (3.0% of their size, and 0.39 eV at most), and 12 vacancies' formation energies by 0.07 eV on average (2.3% of their size, and 0.29 eV at most). VASP in our DFT code's place moved 7 barriers by 0.01 eV on average (0.3% of their size, and 0.02 eV at most), and 4 vacancies' formation energies by 0.01 eV on average (0.3% of their size, and 0.02 eV at most). The search can miss a lower path or form. Of 53 routes that a test searched again, twice as hard and with other potentials, 4 ended with a saddle or a resting form over 0.1 eV lower, and 2 with one that much higher, by up to 23% of the barrier. ", "host": {"name": "NiSi", "structure": "MnP type", "space_group": "Pnma (62)", "r²SCAN lattice constants, Å": [5.113, 3.343, 5.57], "r²SCAN bulk modulus, GPa": 182, "supercell": "96 sites, at least 11.14 Å from their images", "formation energy, eV per atom": {"r²SCAN": -0.47, "PBEsol": -0.59, "RPBE": -0.46, "optB86b-vdW": -0.49}, "r²SCAN mean Bader charges, e": {"Ni": -0.52, "Si": 0.52}, "r²SCAN chemical potentials, in eV from the pure elements'": {"Ni-rich": {"Ni": 0.0, "Si": -0.95}, "Si-rich": {"Ni": -0.95, "Si": 0.0}}}, "values": {"migration barrier, eV": {"r²SCAN": 3.25, "PBEsol": 3.11, "RPBE": 2.92, "optB86b-vdW": 3.04}, "solution energy, eV": {"r²SCAN": 0.18, "PBEsol": 0.45, "RPBE": 0.16, "optB86b-vdW": 0.31}, "highest saddle over the guest's own element, eV": {"r²SCAN": 3.43, "PBEsol": 3.55, "RPBE": 3.08, "optB86b-vdW": 3.35}, "directions": "That barrier is for travel along [0 1 0] or any equivalent.", "migration barrier within the (0 0 1) plane or any equivalent (an upper bound), eV": {"r²SCAN": 3.57, "PBEsol": 3.52, "RPBE": 3.2, "optB86b-vdW": 3.36}, "migration barrier in all three dimensions (an upper bound), eV": {"r²SCAN": 3.67, "PBEsol": 3.52, "RPBE": 3.21, "optB86b-vdW": 3.38}, "with the guest never resting on a host atom's site": {"lowest such form over the lowest of all, eV": {"r²SCAN": 2.17, "PBEsol": 2.11, "RPBE": 1.83, "optB86b-vdW": 1.96}, "migration barrier from that form, eV": {"r²SCAN": 1.6, "PBEsol": 1.52, "RPBE": 1.57, "optB86b-vdW": 1.58}}, "agreement": "r²SCAN, PBEsol, RPBE and optB86b-vdW put the migration barrier from 2.92 to 3.25 eV, a spread of 10% of r²SCAN's value."}, "rates": {"about": "Each is log₁₀ of a rate in s⁻¹, as ν exp(−E/kT) with that functional's energy. ν is 4.1 THz, the frequency in a sine-shaped well of the limiting hop's r²SCAN height, length and mass. That leaves out the entropy and the number of equivalent hops, which can add two or more decades, and an error of 0.1 eV is 0.75 decades at 400 °C.", "one interstitial's passages over the highest saddle": {"100 °C": {"r²SCAN": -31.2, "PBEsol": -29.3, "RPBE": -26.9, "optB86b-vdW": -28.4}, "400 °C": {"r²SCAN": -11.7, "PBEsol": -10.6, "RPBE": -9.3, "optB86b-vdW": -10.1}, "800 °C": {"r²SCAN": -2.6, "PBEsol": -2.0, "RPBE": -1.1, "optB86b-vdW": -1.6}}}, "the lowest form, in r²SCAN": {"form": "The guest is on a site of Ni, 0.07 Å from its centre. An atom of Ni (4.0 Å from the guest) lies off the sites, 2.12 Å from an atom of Si.", "guest's nearest atoms' distances, Å": {"Si": [2.33, 2.35, 2.36, 2.38, 2.43, 2.44], "Ni": [2.64, 2.71, 2.73, 2.79]}, "guest's Bader charge, e": -2.06, "guest's Bader volume, Å³": 20.4, "guest's moment, μB": 0.0, "relaxation volume, Å³": 19.3, "atoms around the guest (x y z from it, Å)": "Si -1.70 -0.04 -1.59; Si -0.93 1.71 1.32; Si 1.46 -1.78 -0.54; Si -0.92 -1.78 1.28; Si 1.68 1.63 -0.65; Si 0.92 -0.04 2.26; Ni -2.56 -0.03 0.66; Ni 2.61 0.05 0.75; Ni -0.04 1.66 -2.16; Ni -0.06 -1.76 -2.16; Ni 0.04 3.30 -0.02; Ni 0.01 -3.48 -0.02"}, "the highest saddle, in r²SCAN": {"on a hop in which": "the guest moves 2.08 Å", "guest's nearest atoms' distances, Å": {"Si": [2.19, 2.25, 2.34, 2.61, 2.81], "Ni": [2.56, 2.56, 2.67, 2.72, 2.8]}, "guest's Bader charge, e": -1.81, "guest's Bader volume, Å³": 19.9, "guest's moment, μB": 0.0, "relaxation volume, Å³": 22.3, "atoms around the guest (x y z from it, Å)": "Si 2.03 0.78 0.24; Si -0.64 -1.19 1.79; Si -1.07 1.14 -1.75; Ni -0.67 -0.94 -2.28; Ni -2.20 -1.30 -0.21; Si -0.31 2.28 1.22; Ni 0.66 2.40 -0.97; Ni 0.68 0.66 2.55; Ni -1.97 0.70 1.86; Si 1.33 -2.45 0.35; Ni -2.09 2.37 -0.21; Si 1.96 -1.03 -2.30; Ni 0.71 0.84 -3.14; Ni 3.14 -1.13 -0.24; Si -1.02 -2.89 -1.47"}, "path": {"about": "Energies here are r²SCAN's with the quicker settings, over form A, which is the lowest with the final ones. These hops can be repeated without end, and each round advances the guest by 3.34 Å along [0 1 0] on average.", "forms": {"A": {"energy, eV": 0.0, "form": "The guest is on a site of Ni, 0.07 Å from its centre. An atom of Ni (4.0 Å from the guest) lies off the sites, 2.12 Å from an atom of Si."}, "B": {"energy, eV": 0.11, "form": "The guest is on a site of Ni, 0.04 Å from its centre. An atom of Ni (2.5 Å from the guest) lies off the sites, 2.08 Å from an atom of Si."}, "C": {"energy, eV": 2.24, "form": "The guest is on a site of Ni, 0.13 Å from its centre. An atom of Ni (2.6 Å from the guest) stands on a site of Si. An atom of Si (2.4 Å from the guest) lies off the sites, 2.09 Å from an atom of Ni."}, "D": {"energy, eV": 0.24, "form": "The guest is on a site of Ni, 0.15 Å from its centre. An atom of Ni (2.5 Å from the guest) lies off the sites, 2.11 Å from an atom of Si."}, "E": {"energy, eV": 2.22, "form": "The guest is on a site of Ni, 0.05 Å from its centre. Empty or shared site: Ni (2.6 Å from the guest). An atom of Ni (2.7 Å from the guest) lies off the sites, 2.06 Å from an atom of Ni. An atom of Ni (2.8 Å from the guest) lies off the sites, 2.06 Å from an atom of Ni."}, "F": {"energy, eV": 0.26, "form": "The guest is on a site of Ni, 0.14 Å from its centre. An atom of Ni (2.4 Å from the guest) lies off the sites, 2.11 Å from an atom of Si."}, "G": {"energy, eV": 2.83, "form": "The guest lies off the sites, 1.75 Å from the nearest. Empty or shared sites: Si (1.8 Å from the guest), Ni (2.1 Å from the guest). An atom of Si (2.3 Å from the guest) lies off the sites, 2.23 Å from an atom of Ni. An atom of Ni (2.7 Å from the guest) lies off the sites, 2.17 Å from an atom of Si."}, "H": {"energy, eV": 2.14, "form": "The guest lies off the sites, 1.87 Å from the nearest."}}, "hops": [{"from": "B", "to": "C", "in which": "an atom of Ni moves 1.94 Å and an atom of Si moves 1.67 Å", "top, eV": 2.41}, {"from": "C", "to": "D", "in which": "an atom of Ni moves 1.79 Å and an atom of Si moves 1.56 Å", "top, eV": 2.36}, {"from": "D", "to": "E", "in which": "an atom of Ni moves 1.75 Å", "top, eV": 2.23}, {"from": "E", "to": "A", "in which": "an atom of Ni moves 1.74 Å", "top, eV": 2.36}, {"from": "A", "to": "F", "in which": "an atom of Ni moves 2.74 Å", "top, eV": 2.06}, {"from": "F", "to": "G", "in which": "the guest moves 2.08 Å", "top, eV": 3.18}, {"from": "G", "to": "H", "in which": "an atom of Ni moves 1.66 Å", "top, eV": 3.02}, {"from": "H", "to": "G", "in which": "an atom of Ni moves 1.66 Å", "top, eV": 3.02}, {"from": "G", "to": "F", "in which": "the guest moves 2.08 Å", "top, eV": 3.18}, {"from": "F", "to": "A", "in which": "an atom of Ni moves 2.74 Å", "top, eV": 2.06}, {"from": "A", "to": "E", "in which": "an atom of Ni moves 1.74 Å", "top, eV": 2.36}, {"from": "E", "to": "D", "in which": "an atom of Ni moves 1.75 Å", "top, eV": 2.23}, {"from": "D", "to": "C", "in which": "an atom of Ni moves 1.79 Å and an atom of Si moves 1.56 Å", "top, eV": 2.36}, {"from": "C", "to": "B", "in which": "an atom of Ni moves 1.94 Å and an atom of Si moves 1.67 Å", "top, eV": 2.41}]}, "run_times": ["r²SCAN relaxation of the perfect supercell, in our DFT code (96 atoms): 26 s on 16 vCPUs (AMD EPYC).", "r²SCAN single points at the full cutoff, on the fine mesh with a search for lower electronic states, and on the coarse mesh, in our DFT code, 9 runs (96 to 97 atoms): 767 to 2,528 s each on 16 vCPUs (AMD EPYC, Intel Xeon).", "single points in PBEsol, RPBE, optB86b-vdW, in our DFT code, 2 runs (96 to 97 atoms): 174 to 1,964 s each on 8 vCPUs (Intel Xeon).", "relaxations of a reference crystal or molecule in each functional, in our DFT code, 8 runs (1 to 8 atoms): 8 to 144 s each on 8 vCPUs (AMD EPYC).", "a search for forms and paths with the learned potential PET-MAD-S 1.6, which only proposes structures, 2 runs (97 atoms): 1,140 to 1,772 s each on 8 vCPUs (AMD EPYC, Intel Xeon).", "a stretch of the search for the lowest path, which is many r²SCAN relaxations and elastic bands, in our DFT code, 2 runs (97 atoms): 1,018 to 2,786 s each on 16 vCPUs (Intel Xeon)."]}